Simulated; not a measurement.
{"property": "how strain changes a point defect's energies", "host": "rock-salt MgO", "formula": "MgO", "defect": "Al on a site of Mg paired with B on a site of Mg", "symbol": "Al_Mg–B_Mg", "method": "Plane-wave PAW DFT, in a supercell of 160 sites with one k-point away from Γ, Gaussian smearing of 0.01 eV and no symmetry, at 0 K and without vibrations, dispersion or spin–orbit coupling. Each charge starts from its own lowest site, structure and spin, which a search of many sites, rebonded shapes and random moves had found in r²SCAN and HSE06, without strain and with an older build. HSE06 relaxed the atoms to 0.005 eV/Å without strain, and to 0.01 at each strain of the series. DD-r²SCAN and r²SCAN each moved the atoms again, without strain. Each method has its own lattice and elastic constants, and its cutoff's middle is 510 eV in HSE06, 570 eV in DD-r²SCAN and 570 eV in r²SCAN. DD-r²SCAN is a dielectric-dependent global hybrid on r²SCAN, whose 33.3% of exact exchange is the inverse of r²SCAN's optical permittivity. G₀W₀ gives only the slope of the host's gap, on r²SCAN's orbitals and lattice and among 6×6×6 k-points. Each relaxed cell was searched for lower electronic states, with an open shell's net spin held. A strained one starts from the unstrained structure and magnetic order, so another form may come lower under strain. Dipoles come from the stress less the perfect supercell's, averaged over the defect's own symmetry. Charged formation energies have Kumagai and Oba's correction, with r²SCAN's static permittivity and its slope in the strain. Their dipoles take the band edge's own slope, in place of the program's estimated offset.", "known_error": "Against measurements, and as a share of their mean size, HSE06 missed the volumes of 12 dopants in Si, Ge, GaAs and diamond by 20% on average, the pressure shifts of 16 levels in Si, Ge, GaAs and InP by 19%, and the traceless dipoles of 6 defects in Si and diamond by 26%, with every clear sign right. Most of those levels' shifts are largely the band's own. No other host was checked, and so no oxide or nitride.", "definitions": "Strain and stress are positive in tension. The conventional cell's a lies along x and its b in the plane of x and y, and tensors are listed as xx, yy, zz, yz, xz and xy. The elastic dipole is minus the formation energy's slope in the strain, with the atoms' chemical potentials fixed. The relaxation volume is that energy's slope in the pressure, where 1 Å³ is 6.24 meV/GPa. It's the crystal's change of volume at a fixed number of sites. An atom's listed neighbours are only its nearest, and may leave out bonds that are over about a tenth longer. A charged defect's values depend on where its electrons go, and have the Fermi level tied to the valence band's top unless they name the conduction band. Where a strain splits either edge, dipoles and slopes take its mean, while the series takes the highest valence state and the lowest conduction one. Under biaxial strain the crystal is a film on the named plane with a free face, and under uniaxial stress a bar along the named direction with free sides, both by linear elasticity. Slopes are for the printed orientation under each equivalent plane or direction. The series takes at each sign the one that lowers the energy most, as if the defect could turn. Each charge is oriented and turned by itself, so the difference of two charges' printed slopes needn't be a level's.", "notes": ["By the search it can also take the charge -3 and -1, at which it wasn't strained.", "All the methods share a supercell and k-point that needn't have the host's symmetry. Where an unpaired electron has nearly equal orbitals to choose from, that can pick one or turn the dipole."], "host_crystal": {"space_group": "Fm-3m", "a_b_c_Å": {"HSE06": [4.202, 4.202, 4.202], "DD-r²SCAN": [4.166, 4.166, 4.166], "r²SCAN": [4.204, 4.204, 4.204]}, "volume_per_atom_Å3": {"HSE06": 9.27, "DD-r²SCAN": 9.04, "r²SCAN": 9.29}, "bulk_modulus_GPa": {"HSE06": 167, "DD-r²SCAN": 181, "r²SCAN": 167}, "elastic_constants_in_HSE06_GPa": {"C11": 306, "C12": 97, "C44": 155}, "band_gap_eV": {"HSE06": 6.55, "DD-r²SCAN": 8.94, "r²SCAN": 5.69}, "gap_under_pressure_meV_per_GPa": {"HSE06": 64.5, "DD-r²SCAN": 64.7, "r²SCAN": 61.2, "G₀W₀": 73.0}, "dipole_to_add_per_unit_charge_for_the_conduction_band_in_HSE06_eV": [10.8, 10.8, 10.8, 0.0, 0.0, 0.0]}, "states": [{"charge": 2, "net_spin_μB": 0, "structure_in_HSE06": {"point_group_within_0.1_Å": "m", "in_words": "One B has 3 O at 1.40 Å, and lies 0.91 Å from a site of Mg, which in the perfect crystal has 6 neighbours at a mean 2.10 Å. One Al has 6 O at 1.92 to 2.05 Å, and lies on a site of Mg, which in the perfect crystal has 6 neighbours at a mean 2.10 Å. The host's other largest moves are O by 0.35 Å, O by 0.35 Å and O by 0.33 Å.", "nearest_atoms_Å": ["B -1.29 -1.29 -0.27", "Al 1.29 1.29 0.27", "O -2.53 -0.83 0.18", "O -0.84 -0.84 -1.52", "O -0.83 -2.53 0.18", "O -0.62 1.44 0.26", "O 1.44 -0.62 0.26", "O 1.34 1.34 2.23", "O 1.31 1.31 -1.71", "O 1.35 3.33 0.26", "O 3.33 1.35 0.26"]}, "Bader_charges_and_volumes_in_HSE06": "B +2.40 e and 1.6 Å³; Al +2.57 e and 3.4 Å³; the perfect host's Mg +1.74 e and 4.5 Å³; the perfect host's O -1.74 e and 14.1 Å³", "elastic_dipole_eV": {"HSE06": [-0.4, -0.4, 0.7, 1.9, 1.9, 3.3], "DD-r²SCAN": [-1.0, -1.0, 0.2, 2.0, 2.0, 3.4], "r²SCAN": [-0.3, -0.3, 0.8, 1.9, 1.9, 3.2]}, "relaxation_volume_Å3": {"HSE06": 0.0, "DD-r²SCAN": -0.5, "r²SCAN": 0.1}, "relaxation_volume_with_the_Fermi_level_at_the_conduction_band_Å3": {"HSE06": 20.6, "DD-r²SCAN": 20.2, "r²SCAN": 19.7}, "slopes_of_the_formation_energy": {"meV_per_%_of_biaxial_strain": {"(0 0 1)": {"HSE06": 12, "DD-r²SCAN": 20, "r²SCAN": 11}, "(0 1 0), (1 0 0)": {"HSE06": -6, "DD-r²SCAN": 2, "r²SCAN": -7}}, "meV_per_%_of_strain_under_uniaxial_stress": {"[1 1 0]": {"HSE06": -29, "DD-r²SCAN": -26, "r²SCAN": -29}, "[1 -1 0]": {"HSE06": 40, "DD-r²SCAN": 45, "r²SCAN": 39}, "[1 0 -1], [0 1 -1]": {"HSE06": 18, "DD-r²SCAN": 23, "r²SCAN": 17}, "[0 1 1], [1 0 1]": {"HSE06": -23, "DD-r²SCAN": -21, "r²SCAN": -24}}}}, {"charge": 1, "net_spin_μB": 1, "structure_in_HSE06": {"point_group_within_0.04_Å": "m", "in_words": "One Al has 6 O at 1.91 to 2.07 Å, and lies on a site of Mg, which in the perfect crystal has 6 neighbours at a mean 2.10 Å. One B has 3 O at 1.53 Å, and lies 0.70 Å from a site of Mg, which in the perfect crystal has 6 neighbours at a mean 2.10 Å. The largest moments, in μB, are 0.52 on B.", "nearest_atoms_Å": ["B 0.20 -1.23 -1.23", "Al -0.20 1.23 1.23", "O -0.09 -0.93 -2.69", "O 1.68 -0.93 -0.93", "O -0.09 -2.70 -0.93", "O -0.20 -0.67 1.44", "O -0.20 1.44 -0.67", "O -2.17 1.28 1.28", "O 1.77 1.26 1.26", "O -0.20 3.29 1.30", "O -0.19 1.30 3.29"]}, "Bader_charges_and_volumes_in_HSE06": "Al +2.57 e and 3.4 Å³; B +1.68 e and 4.8 Å³", "elastic_dipole_eV": {"HSE06": [-1.4, -2.6, -2.6, 5.0, -2.9, -2.9], "DD-r²SCAN": [-2.0, -3.2, -3.2, 5.2, -3.1, -3.1], "r²SCAN": [-1.4, -2.5, -2.5, 4.9, -2.9, -2.9]}, "relaxation_volume_Å3": {"HSE06": -2.1, "DD-r²SCAN": -2.5, "r²SCAN": -2.1}, "relaxation_volume_with_the_Fermi_level_at_the_conduction_band_Å3": {"HSE06": 8.2, "DD-r²SCAN": 7.9, "r²SCAN": 7.7}, "slopes_of_the_formation_energy": {"meV_per_%_of_biaxial_strain": {"(0 0 1), (0 1 0)": {"HSE06": 24, "DD-r²SCAN": 32, "r²SCAN": 24}, "(1 0 0)": {"HSE06": 43, "DD-r²SCAN": 52, "r²SCAN": 42}}, "meV_per_%_of_strain_under_uniaxial_stress": {"[1 1 0], [1 0 1]": {"HSE06": 42, "DD-r²SCAN": 48, "r²SCAN": 42}, "[1 -1 0], [1 0 -1]": {"HSE06": -19, "DD-r²SCAN": -17, "r²SCAN": -19}, "[0 1 1]": {"HSE06": -32, "DD-r²SCAN": -30, "r²SCAN": -32}, "[0 1 -1]": {"HSE06": 73, "DD-r²SCAN": 79, "r²SCAN": 72}}}}], "levels": [{"transition": "(+2/+1)", "above_the_valence_band_eV": {"HSE06": 5.43, "DD-r²SCAN": 6.47, "r²SCAN": 4.47}, "growth_of_its_distance_from_the_valence_band_meV_per_GPa": {"HSE06": -13, "DD-r²SCAN": -12, "r²SCAN": -13}, "growth_of_its_distance_from_the_conduction_band_meV_per_GPa": {"HSE06": 78, "DD-r²SCAN": 77, "r²SCAN": 75}}], "agreement_of_the_methods": "Each of the defect's volumes and slopes has 3 methods. Of the 16 that aren't close to zero, they agree on every sign, and their range is a median 12% of the largest size. They agree on the order of the charges' volumes.", "series_in_HSE06": {"hydrostatic_pressure": {"volume_change_%": [-1.5, 0.0, 1.5], "pressure_GPa": [2.59, 0.0, -2.42], "band_gap_eV": [6.718, 6.554, 6.395], "charge_+2": {"change_in_formation_energy_meV": [-5, 0, -1], "the_same_at_the_conduction_band_meV": [322, 0, -320], "mean_distance_from_B_to_its_3_nearest_O_Å": [1.399, 1.399, 1.399], "mean_distance_from_Al_to_its_6_nearest_O_Å": [1.971, 1.978, 1.986]}, "charge_+1": {"change_in_formation_energy_meV": [-37, 0, 31], "the_same_at_the_conduction_band_meV": [127, 0, -129], "mean_distance_from_Al_to_its_6_nearest_O_Å": [1.974, 1.982, 1.989], "mean_distance_from_B_to_its_3_nearest_O_Å": [1.53, 1.53, 1.53]}, "(+2/+1)_above_the_valence_band_eV": [5.393, 5.425, 5.457]}, "biaxial_strain_on_(0 0 1)_unless_another_is_named": {"strain_%": [-2.0, -1.0, 0.0, 1.0, 2.0], "stress_GPa": [-7.76, -3.63, 0.0, 3.2, 6.02], "volume_change_per_unit_strain": 1.36, "band_gap_eV": [6.792, 6.671, 6.554, 6.392, 6.232], "rise_of_the_valence_top_beyond_its_mean_slope_meV": [51, 29, 0, 15, 28], "charge_+2": {"plane": ["(0 0 1)", "(0 0 1)", null, "(0 1 0)", "(0 1 0)"], "change_in_formation_energy_meV": [21, 30, 0, 15, 2], "the_same_at_the_conduction_band_meV": [496, 263, 0, -310, -643], "mean_distance_from_B_to_its_3_nearest_O_Å": [1.398, 1.399, 1.399, 1.399, 1.399], "mean_distance_from_Al_to_its_6_nearest_O_Å": [1.963, 1.971, 1.978, 1.985, 1.991]}, "charge_+1": {"plane": ["(1 0 0)", "(1 0 0)", null, "(0 0 1)", "(0 0 1)"], "change_in_formation_energy_meV": [-77, -25, 0, 28, 34], "the_same_at_the_conduction_band_meV": [160, 91, 0, -135, -288], "mean_distance_from_Al_to_its_6_nearest_O_Å": [1.966, 1.974, 1.982, 1.988, 1.995], "mean_distance_from_B_to_its_3_nearest_O_Å": [1.528, 1.53, 1.53, 1.53, 1.529]}, "(+2/+1)_above_the_valence_band_eV": [5.327, 5.37, 5.425, 5.438, 5.457]}, "uniaxial_stress_along_[1 1 0]_unless_another_is_named": {"strain_%": [-1.0, 0.0, 1.0], "stress_GPa": [-3.36, 0.0, 3.15], "volume_change_per_unit_strain": 0.65, "band_gap_eV": [6.59, 6.554, 6.438], "rise_of_the_valence_top_beyond_its_mean_slope_meV": [33, 0, 45], "charge_+2": {"direction": ["[1 -1 0]", null, "[1 1 0]"], "change_in_formation_energy_meV": [20, 0, 60], "the_same_at_the_conduction_band_meV": [91, 0, -173], "mean_distance_from_B_to_its_3_nearest_O_Å": [1.398, 1.399, 1.399], "mean_distance_from_Al_to_its_6_nearest_O_Å": [1.974, 1.978, 1.981]}, "charge_+1": {"direction": ["[0 1 -1]", null, "[0 1 1]"], "change_in_formation_energy_meV": [-45, 0, 11], "the_same_at_the_conduction_band_meV": [-9, 0, -106], "mean_distance_from_Al_to_its_6_nearest_O_Å": [1.977, 1.982, 1.984], "mean_distance_from_B_to_its_3_nearest_O_Å": [1.529, 1.53, 1.529]}, "(+2/+1)_above_the_valence_band_eV": [5.361, 5.425, 5.376]}}, "run_times": ["HSE06 relaxation and search for lower states of the perfect supercell, in the DFT code (160 atoms): 27 s on one H100.", "HSE06 relaxation and search for lower states, in the DFT code, 2 runs (160 atoms): 30 to 44 s each on one H100.", "HSE06 relaxations and searches for lower states under strain of the perfect supercell, in the DFT code, 2 runs (160 atoms): 40 to 42 s each on one H100.", "HSE06 relaxations and searches for lower states under strain of the perfect supercell, in the DFT code, 6 runs (160 atoms): 38 to 85 s each on one H200.", "HSE06 relaxations and searches for lower states under strain, in the DFT code, 2 runs (160 atoms): 151 to 188 s each on one H100.", "DD-r²SCAN relaxation and search for lower states of the perfect supercell, in the DFT code (160 atoms): 33 s on one H200.", "DD-r²SCAN relaxation and search for lower states, in the DFT code, 2 runs (160 atoms): 33 to 37 s each on one H100.", "r²SCAN relaxation and search for lower states of the perfect supercell, in the DFT code (160 atoms): 104 s on 8 vCPUs (AMD EPYC).", "r²SCAN relaxation and search for lower states, in the DFT code, 2 runs (160 atoms): 169 to 183 s each on 8 vCPUs (AMD EPYC, AMD EPYC 9755)."]}